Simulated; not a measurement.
{"material": "Cmcm ZrSi(001) on Cmce FeSi₂(010)", "family": "metals on semiconductors and insulators", "design": {"substrate": "FeSi2", "film": "ZrSi", "fit": 1}, "method": "One abrupt interface between two stoichiometric slabs in vacuum, at 0 K, with the film strained to the substrate. Indices are on the axes of each space group's standard setting. Each crystal was relaxed beforehand in r²SCAN+rVV10 in VASP. The learned potential PET-MAD ranked its faces and endings, and with D3 chose the arrangement, and but for magnetic metals and some other magnets set the film's thinning and inner displacements and each slab's far face, which DFT holds as they are. r²SCAN+rVV10 in our DFT code (PAW, 480 eV, dipole correction) relaxed up to 6 Å on each side of the interface, and the same atoms of each slab alone, for up to three pairs of endings. The values are those of the pair with the highest work of separation less the cost of its two cuts, which is the potential's less what the bare slabs gain in DFT. Band edges are those of the unstrained bulk crystals in HSE06, plus any spin–orbit shift from r²SCAN in VASP, lined up by the atoms' potentials in each slab's middle, and followed to the interface along any field there.", "check_against_measurements": {"summary": "The barriers were compared with published measurements on 249 pairs, whatever face was measured and with a pair's two barriers related by its measured gap, and were 0.45 eV off for electrons and 0.53 for holes (root mean square), with the largest misses on wide gaps. Their differences between two substrates under one metal beat predicting none, though for electrons only narrowly without the gaps of over 5 eV, but those between two metals on one substrate didn't: they were 0.44 eV off against 0.38, though 70% of those measured at 0.2 eV or more had the right sign. The works were compared with those of 62 pairs, mostly from liquid drops on ceramics or glass and then raised by 28% (the median by which the solid metals' calculated surface energies exceed their liquids' measured surface tensions), and were 0.76 J/m² too high on average, most of all on nitrides, SiC and diamond, and their differences were worse than predicting none (1.04 against 0.54 J/m²). The dipole is unchecked. Where two metals' barriers were calculated to differ by 0.65 eV or more, the measured difference was typically a third of that, so a ranking of metals is the calculation's, and may not hold in real contacts. The 25 electron barriers that were calculated at 0.6 eV or less, with 1.5 eV or more for holes, were 0.5 eV too low on average. About a fifth of the library was added after this comparison: most of its magnets, ordered alloys and semimetals, every crystal of over 24 atoms, and those with Pr, Nd or a noble gas. Eleven electron barriers with those metals, seven of them Cr's, were then 0.77 eV off, or 0.43 without Cr on BN, which was 2.2 eV too low. Three more were stopped unfinished.", "properties": {"electron barrier": {"bar": "missed, with an error in a change of substrate of 0.63 eV, against a bar of 0.40 and 1.31 for predicting no change", "least_change_taken_as_resolved": "0.65 eV"}, "hole barrier": {"bar": "missed, with an error in a change of substrate of 0.80 eV, against a bar of 0.40 and 1.71 for predicting no change", "least_change_taken_as_resolved": "0.8 eV"}}, "failed": {"a barrier's change between two metals on one substrate": "an error of 0.44 eV, against a bar of 0.40 and 0.38 for predicting no change", "work of separation": "an error in a change of 1.04 J/m², against a bar of 0.45 and 0.54 for predicting no change"}}, "known_limit": "Against measurements of liquid metals on crystals with a gap, this method's works of separation did worse than predicting no change. They are those of ideal, clean faces, and can be many times the measured ones, above all on diamond, SiC and nitrides.", "warnings": ["Nothing tests how far the two crystals would react in time, or whether this interface could be grown. Other faces, endings or oxygen contents can give very different values."], "caution": "Some of these results are doubtful; see the notes after them.", "substrate": {"formula": "FeSi2", "space_group": "Cmce", "lattice_lengths_A": [9.8, 7.695, 7.743], "face": "(010)", "cells_in_the_ending": 1, "outer_planes_before_relaxing": "Si₂, Fe₂ at 0.3 Å, Si₂ at 0.7 Å, Fe₂Si₄ at 2.0 Å (the cut goes through a plane of Si₄, and leaves it partly filled, with Si₂)", "on_the_relaxed_bare_face": "each element's outermost atom lies at a depth of 0.0 Å for Si and 0.3 Å for Fe", "hse06_gap_eV": 1.62, "r2scan_rvv10_gap_without_spin_orbit_coupling_eV": 0.97, "spin_orbit_coupling_included": false, "bare_ionisation_energy_eV": 5.26, "bare_electron_affinity_eV": 3.63}, "film": {"formula": "ZrSi", "space_group": "Cmcm", "lattice_lengths_A": [3.763, 9.933, 3.751], "face": "(001)", "cells_in_the_ending": 1, "outer_planes_before_relaxing": "ZrSi, ZrSi at 1.9 Å", "on_the_relaxed_bare_face": "each element's outermost atom lies at a depth of 0.0 Å for Si and 0.2 Å for Zr", "note": "The lattice lengths are the unstrained crystal's, and the bare levels the strained film's.", "bare_work_function_eV": 3.67}, "fit": "4 cells of ZrSi(001) on 1 of FeSi₂(010), with [100] along [001], in 75.9 Å² and 200 atoms; the film is strained by +2.9% and −1.3% in the plane and −0.9% along its normal", "values": {"electron_barrier_eV": 1.23, "hole_barrier_eV": 0.39, "work_of_separation_J_per_m2": 2.23, "shortest_distance_across_A": 2.25, "interface_dipole_eV": -1.19}, "standard_errors": {"work_of_separation_J_per_m2": 0.02, "electron_barrier_eV": 0.2, "hole_barrier_eV": 0.2, "interface_dipole_eV": 0.2, "shortest_distance_across_A": 0.01}, "definitions": {"electron_barrier_eV": "The substrate's conduction edge less the Fermi level.", "hole_barrier_eV": "The Fermi level less the substrate's valence edge.", "work_of_separation_J_per_m2": "The energy to part the interface into two relaxed slabs, with the film still strained.", "shortest_distance_across_A": "The shortest distance between an atom of the substrate and one of the film.", "interface_dipole_eV": "How far joining raises the film's levels against the substrate's, from where a common vacuum level puts them.", "standard_errors": "Rough allowances for tied endings, a field in a slab, charge in r²SCAN's bands or a semimetal's gap on the k-mesh. They aren't statistical, and leave out the method's own error."}, "search": ["the learned potential PET-MAD, with D3's dispersion, relaxed 32 placings of 2 pairs of endings, and has a work of separation of 2.52 J/m² for this one", "FeSi₂ ends, before relaxing and in one cell of its face, in Si₂, Fe₂ at 0.3 Å, Si₂ at 0.7 Å, Fe₂Si₄ at 2.0 Å (the cut goes through a plane of Si₄, and leaves it partly filled, with Si₂)", "ZrSi ends, before relaxing and in one cell of its face, in ZrSi, ZrSi at 1.9 Å"], "other_endings": ["in the same DFT with FeSi₂ ending in FeSi₂, FeSi₂ at 0.7 Å, Si₄ at 2.0 Å, Fe₄ at 2.4 Å (the cut goes through a plane of Fe₂Si₄, and leaves it partly filled, with FeSi₂), which ranks 0.03 J/m² behind: electron barrier 1.22 eV, hole barrier 0.41 eV, dipole −1.22 eV and work of separation 2.20 J/m², with a bare ionisation energy of 5.30 eV for FeSi₂ and Si–Fe nearest across (its joined cell's furthest atom, of Zr, moved 0.37 Å; less sure, for states deep in a bare slab's gap)", "another pair of endings ties with the first, in this ranking or in the potential's alone, so its values could have come first"], "bonding": "shortest distance across 2.25 Å (Si–Fe, the film's atom first); contacts within 1.17 times their covalent radii and 0.7 Å of both atoms' shortest: Si–Fe 2.6 per nm² at 2.25–2.39 Å, Si–Si 2.6 per nm² at 2.33–2.46 Å, Zr–Si 10.5 per nm² at 2.53–3.31 Å, Zr–Fe 4.0 per nm² at 2.60–2.94 Å", "structure": {"cell_A": [[7.743, 0.0, 0.0], [0.0, 9.8, 0.0], [0.0, 0.0, 50.4]], "symbols": "Si Si Fe Fe Si Si Fe Fe Si Si Si Si Si Si Si Si Fe Fe Si Si Si Si Fe Fe Fe Fe Si Si Si Si Fe Fe Si Si Si Si Si Si Si Si Fe Fe Si Si Si Si Fe Fe Fe Fe Si Si Si Si Fe Fe Si Si Si Si Si Si Si Si Fe Fe Si Si Si Si Fe Fe Fe Fe Si Si Si Si Fe Fe Si Si Si Si Si Si Si Si Fe Fe Si Si Si Si Fe Fe Fe Fe Si Si Si Si Fe Fe Si Si Si Si Si Si Si Si Fe Fe Si Si Si Si Fe Fe Fe Fe Si Si Si Si Fe Fe Si Si Si Si Si Si Si Si Fe Fe Si Si Fe Fe Si Si Zr Si Zr Si Zr Si Zr Si Zr Si Zr Si Zr Si Zr Si Zr Si Zr Si Zr Si Zr Si Zr Si Zr Si Zr Si Zr Si Zr Si Zr Si Zr Si Zr Si Zr Si Zr Si Zr Si Zr Si Zr Si Zr Si Zr Si Zr Si", "substrate_atoms": 144, "positions_from_the_learned_potential_A": [[1.76, 3.61, 7.25], [2.12, 1.29, 7.26], [7.72, 2.14, 7.56], [3.89, 2.76, 7.57], [5.61, 1.22, 7.82], [6.0, 3.68, 7.82], [1.5, 0.0, 9.0], [2.37, 4.9, 9.0], [3.57, 1.24, 9.21], [0.4, 6.09, 9.22], [3.48, 8.6, 9.21], [0.31, 3.65, 9.2], [4.26, 3.68, 9.56], [7.36, 8.51, 9.49], [4.26, 6.2, 9.48], [7.35, 1.22, 9.56], [6.22, 4.95, 9.83], [5.39, 9.75, 9.83], [2.1, 3.66, 10.94], [1.75, 8.55, 10.95], [2.13, 6.15, 10.94], [1.77, 1.24, 10.94], [7.74, 7.01, 11.3], [0.01, 2.77, 11.31], [3.88, 7.69, 11.31], [3.87, 2.14, 11.31], [5.6, 6.15, 11.64], [5.98, 1.23, 11.62], [5.64, 3.67, 11.62], [6.02, 8.55, 11.64], [1.46, 4.9, 12.79], [2.41, 0.0, 12.79], [3.49, 6.16, 13.02], [0.38, 1.26, 13.02], [3.49, 3.64, 13.02], [0.38, 8.54, 13.02], [4.26, 8.54, 13.39], [7.36, 3.64, 13.39], [4.26, 1.26, 13.39], [7.36, 6.16, 13.39], [6.29, 9.8, 13.64], [5.32, 4.9, 13.64], [2.11, 8.56, 14.79], [1.76, 3.66, 14.79], [2.11, 1.24, 14.79], [1.76, 6.14, 14.79], [0.0, 2.12, 15.13], [0.0, 7.68, 15.13], [3.87, 2.78, 15.13], [3.87, 7.02, 15.13], [5.63, 1.24, 15.47], [5.99, 6.14, 15.47], [5.63, 8.56, 15.47], [5.99, 3.66, 15.47], [1.45, 9.8, 16.61], [2.42, 4.9, 16.61], [3.49, 1.26, 16.87], [0.38, 6.16, 16.87], [3.49, 8.54, 16.87], [0.38, 3.64, 16.87], [4.26, 3.64, 17.23], [7.36, 8.54, 17.23], [4.26, 6.16, 17.23], [7.36, 1.26, 17.23], [6.29, 4.9, 17.49], [5.32, 9.8, 17.49], [2.11, 3.66, 18.63], [1.76, 8.56, 18.63], [2.11, 6.14, 18.63], [1.76, 1.24, 18.63], [0.0, 7.02, 18.98], [0.0, 2.78, 18.98], [3.87, 7.68, 18.98], [3.87, 2.12, 18.98], [5.63, 6.14, 19.32], [5.99, 1.24, 19.32], [5.63, 3.66, 19.32], [5.99, 8.56, 19.32], [1.45, 4.9, 20.46], [2.42, 9.8, 20.46], [3.49, 6.16, 20.72], [0.38, 1.26, 20.72], [3.49, 3.64, 20.72], [0.38, 8.54, 20.72], [4.26, 8.54, 21.08], [7.36, 3.64, 21.08], [4.26, 1.26, 21.08], [7.36, 6.16, 21.08], [6.29, 9.8, 21.34], [5.32, 4.9, 21.34], [2.11, 8.56, 22.48], [1.76, 3.66, 22.48], [2.11, 1.24, 22.48], [1.76, 6.14, 22.48], [0.0, 2.12, 22.82], [0.0, 7.68, 22.82], [3.87, 2.78, 22.82], [3.87, 7.02, 22.82], [5.63, 1.24, 23.17], [5.99, 6.14, 23.17], [5.63, 8.56, 23.17], [5.99, 3.66, 23.17], [1.45, 0.0, 24.31], [2.42, 4.9, 24.31], [3.49, 1.26, 24.57], [0.38, 6.16, 24.57], [3.49, 8.54, 24.57], [0.38, 3.64, 24.57], [4.27, 3.64, 24.96], [7.37, 8.56, 24.89], [4.25, 6.13, 24.9], [7.35, 1.27, 24.94], [6.28, 4.88, 25.2], [5.32, 0.02, 25.16], [2.15, 3.63, 26.31], [1.77, 8.57, 26.28], [2.11, 6.12, 26.29], [1.72, 1.28, 26.31], [0.0, 7.02, 26.58], [7.73, 2.8, 26.7], [3.86, 7.65, 26.59], [3.87, 2.12, 26.71], [5.64, 6.14, 26.98], [5.99, 1.25, 27.05], [5.63, 3.67, 27.14], [5.97, 8.54, 26.91], [1.52, 4.84, 28.07], [2.34, 0.06, 28.08], [3.48, 6.11, 28.35], [0.38, 1.32, 28.54], [3.47, 3.6, 28.64], [0.4, 8.58, 28.25], [4.11, 8.61, 28.62], [7.44, 3.66, 28.96], [4.22, 1.23, 28.84], [7.48, 6.1, 28.65], [6.25, 9.68, 28.92], [5.4, 5.03, 29.11], [2.11, 8.67, 30.01], [1.69, 5.98, 29.98], [0.07, 7.78, 30.29], [3.74, 7.08, 30.4], [5.78, 7.38, 29.68], [6.08, 9.62, 31.12], [0.13, 1.98, 42.95], [0.13, 8.91, 43.15], [5.94, 9.68, 41.25], [5.94, 2.61, 41.21], [0.14, 1.97, 39.36], [0.13, 9.06, 39.37], [5.94, 9.69, 37.52], [5.94, 2.61, 37.52], [0.12, 2.0, 35.62], [0.14, 9.09, 35.72], [5.93, 9.7, 33.89], [5.93, 2.63, 33.61], [0.08, 1.98, 31.56], [0.33, 9.01, 32.16], [5.94, 6.88, 42.95], [5.94, 4.01, 43.15], [4.01, 4.78, 41.25], [4.01, 7.51, 41.21], [5.94, 6.87, 39.36], [5.94, 4.16, 39.37], [4.01, 4.79, 37.52], [4.01, 7.51, 37.52], [5.93, 6.84, 35.74], [5.92, 4.13, 35.62], [4.0, 4.74, 33.7], [4.03, 7.52, 33.94], [5.98, 6.84, 32.2], [5.96, 4.12, 31.55], [4.0, 1.98, 42.95], [4.0, 8.91, 43.15], [2.07, 9.68, 41.25], [2.07, 2.61, 41.21], [4.01, 1.97, 39.36], [4.0, 9.06, 39.37], [2.07, 9.69, 37.52], [2.07, 2.61, 37.52], [4.01, 1.99, 35.62], [4.02, 9.08, 35.73], [2.13, 9.74, 33.92], [2.06, 2.61, 33.64], [4.03, 2.08, 31.57], [3.9, 8.91, 31.95], [2.07, 6.88, 42.95], [2.07, 4.01, 43.15], [0.13, 4.78, 41.25], [0.13, 7.51, 41.21], [2.07, 6.87, 39.36], [2.07, 4.16, 39.37], [0.14, 4.79, 37.52], [0.13, 7.51, 37.52], [2.08, 6.85, 35.74], [2.07, 4.13, 35.61], [0.1, 4.71, 33.76], [0.1, 7.49, 34.01], [2.01, 6.86, 32.32], [2.02, 4.1, 31.72]], "relaxed_positions_A": [[1.76, 3.61, 7.25], [2.12, 1.29, 7.26], [7.72, 2.14, 7.56], [3.89, 2.76, 7.57], [5.61, 1.22, 7.82], [6.0, 3.68, 7.82], [1.5, 0.0, 9.0], [2.37, 4.9, 9.0], [3.57, 1.24, 9.21], [0.4, 6.09, 9.22], [3.48, 8.6, 9.21], [0.31, 3.65, 9.2], [4.26, 3.68, 9.56], [7.36, 8.51, 9.49], [4.26, 6.2, 9.48], [7.35, 1.22, 9.56], [6.22, 4.95, 9.83], [5.39, 9.75, 9.83], [2.1, 3.66, 10.94], [1.75, 8.55, 10.95], [2.13, 6.15, 10.94], [1.77, 1.24, 10.94], [7.74, 7.01, 11.3], [0.01, 2.77, 11.31], [3.88, 7.69, 11.31], [3.87, 2.14, 11.31], [5.6, 6.15, 11.64], [5.98, 1.23, 11.62], [5.64, 3.67, 11.62], [6.02, 8.55, 11.64], [1.46, 4.9, 12.79], [2.41, 0.0, 12.79], [3.49, 6.16, 13.02], [0.38, 1.26, 13.02], [3.49, 3.64, 13.02], [0.38, 8.54, 13.02], [4.26, 8.54, 13.39], [7.36, 3.64, 13.39], [4.26, 1.26, 13.39], [7.36, 6.16, 13.39], [6.29, 9.8, 13.64], [5.32, 4.9, 13.64], [2.11, 8.56, 14.79], [1.76, 3.66, 14.79], [2.11, 1.24, 14.79], [1.76, 6.14, 14.79], [0.0, 2.12, 15.13], [0.0, 7.68, 15.13], [3.87, 2.78, 15.13], [3.87, 7.02, 15.13], [5.63, 1.24, 15.47], [5.99, 6.14, 15.47], [5.63, 8.56, 15.47], [5.99, 3.66, 15.47], [1.45, 9.8, 16.61], [2.42, 4.9, 16.61], [3.49, 1.26, 16.87], [0.38, 6.16, 16.87], [3.49, 8.54, 16.87], [0.38, 3.64, 16.87], [4.26, 3.64, 17.23], [7.36, 8.54, 17.23], [4.26, 6.16, 17.23], [7.36, 1.26, 17.23], [6.29, 4.9, 17.49], [5.32, 9.8, 17.49], [2.11, 3.66, 18.63], [1.76, 8.56, 18.63], [2.11, 6.14, 18.63], [1.76, 1.24, 18.63], [0.0, 7.02, 18.98], [0.0, 2.78, 18.98], [3.87, 7.68, 18.98], [3.87, 2.12, 18.98], [5.63, 6.14, 19.32], [5.99, 1.24, 19.32], [5.63, 3.66, 19.32], [5.99, 8.56, 19.32], [1.45, 4.9, 20.46], [2.42, 9.8, 20.46], [3.49, 6.16, 20.72], [0.38, 1.26, 20.72], [3.49, 3.64, 20.72], [0.38, 8.54, 20.72], [4.26, 8.54, 21.08], [7.36, 3.64, 21.08], [4.26, 1.26, 21.08], [7.36, 6.16, 21.08], [6.29, 9.8, 21.34], [5.32, 4.9, 21.34], [2.11, 8.56, 22.48], [1.76, 3.66, 22.48], [2.11, 1.24, 22.48], [1.76, 6.14, 22.48], [0.0, 2.12, 22.82], [0.0, 7.68, 22.82], [3.87, 2.78, 22.82], [3.87, 7.02, 22.82], [5.63, 1.24, 23.17], [5.99, 6.14, 23.17], [5.63, 8.56, 23.17], [5.99, 3.66, 23.17], [1.45, 0.0, 24.31], [2.42, 4.9, 24.31], [3.49, 1.26, 24.57], [0.38, 6.16, 24.57], [3.49, 8.54, 24.57], [0.38, 3.64, 24.57], [4.27, 3.63, 24.96], [7.36, 8.56, 24.91], [4.25, 6.14, 24.91], [7.35, 1.28, 24.95], [6.28, 4.89, 25.21], [5.32, 0.01, 25.19], [2.15, 3.64, 26.32], [1.76, 8.57, 26.3], [2.12, 6.13, 26.3], [1.72, 1.27, 26.34], [0.0, 7.02, 26.62], [7.73, 2.8, 26.73], [3.86, 7.67, 26.63], [3.88, 2.12, 26.73], [5.63, 6.15, 27.0], [5.99, 1.25, 27.07], [5.63, 3.67, 27.13], [5.98, 8.55, 26.95], [1.52, 4.86, 28.08], [2.34, 0.06, 28.14], [3.48, 6.14, 28.37], [0.37, 1.33, 28.57], [3.48, 3.61, 28.57], [0.38, 8.57, 28.31], [4.13, 8.62, 28.66], [7.43, 3.67, 28.96], [4.21, 1.24, 28.9], [7.48, 6.11, 28.69], [6.25, 9.68, 29.0], [5.39, 5.06, 29.14], [2.13, 8.57, 30.01], [1.71, 5.92, 30.02], [0.1, 7.74, 30.37], [3.75, 7.05, 30.43], [5.79, 7.39, 29.78], [6.17, 9.56, 31.21], [0.18, 1.88, 43.11], [0.18, 8.81, 43.31], [5.99, 9.59, 41.41], [5.98, 2.52, 41.38], [0.18, 1.88, 39.53], [0.18, 8.96, 39.53], [5.99, 9.6, 37.69], [5.99, 2.51, 37.69], [0.17, 1.91, 35.78], [0.17, 9.0, 35.86], [5.97, 9.61, 33.99], [5.96, 2.53, 33.8], [0.1, 1.94, 31.82], [0.43, 8.97, 32.22], [5.98, 6.78, 43.11], [5.98, 3.91, 43.31], [4.05, 4.69, 41.41], [4.05, 7.42, 41.38], [5.99, 6.78, 39.53], [5.98, 4.06, 39.53], [4.05, 4.7, 37.69], [4.05, 7.41, 37.69], [5.98, 6.77, 35.89], [5.97, 4.04, 35.78], [4.04, 4.65, 33.88], [4.07, 7.43, 34.05], [6.01, 6.73, 32.28], [5.99, 4.01, 31.77], [4.05, 1.88, 43.11], [4.05, 8.81, 43.31], [2.11, 9.59, 41.41], [2.11, 2.52, 41.38], [4.05, 1.88, 39.53], [4.05, 8.96, 39.53], [2.11, 9.6, 37.69], [2.11, 2.51, 37.69], [4.06, 1.9, 35.79], [4.07, 8.98, 35.87], [2.18, 9.62, 34.05], [2.12, 2.49, 33.79], [4.1, 1.97, 31.72], [3.96, 8.81, 32.03], [2.11, 6.78, 43.11], [2.11, 3.91, 43.31], [0.18, 4.69, 41.41], [0.18, 7.42, 41.38], [2.11, 6.78, 39.53], [2.11, 4.06, 39.53], [0.18, 4.7, 37.69], [0.18, 7.41, 37.69], [2.12, 6.78, 35.87], [2.11, 4.04, 35.77], [0.15, 4.62, 33.9], [0.14, 7.4, 34.09], [2.04, 6.78, 32.37], [2.1, 4.01, 31.89]], "largest_force_eV_per_A": 0.089}, "notes_on_the_results": {"warnings": ["Alone, the slab of FeSi₂ has states deep in its gap, as a face that isn't fully reconstructed does. Its bare levels, the dipole and the work may therefore be far from a real surface's, and so may the line-up where the crystals hardly bond.", "The Fermi level has reached r²SCAN's own valence band, whose carriers hold it back, so the barriers are less sure. The edges are read just behind the relaxed atoms.", "The joined cell has rearranged, moving an atom of Si in FeSi₂ by 1.7 Å, and another search could end elsewhere."]}, "run_times": ["structure search with the learned potential PET-MAD and D3 (200 atoms): 410 s on 16 vCPUs (AMD EPYC).", "r²SCAN+rVV10 potentials and edges of a bulk crystal in our DFT code (24 atoms): 9 s on 16 vCPUs (AMD EPYC).", "HSE06 band edges of a bulk crystal in our DFT code (24 atoms): 19 s on 16 vCPUs (AMD EPYC).", "r²SCAN+rVV10 relaxation of a slab in our DFT code, 5 runs (56 to 200 atoms): 46 to 1,980 s each on 16 vCPUs (Intel Xeon).", "r²SCAN+rVV10 single point of a slab in our DFT code, 5 runs (56 to 200 atoms): 71 to 837 s each on 16 vCPUs (AMD EPYC, Intel Xeon)."]}